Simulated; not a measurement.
{"formula": "Cs4Mg3CdF12", "space_group": "R-3m", "property": "effective masses", "method": {"name": "r²SCAN without spin–orbit coupling or phonons, as the bare bands' conductivity masses, averaged over each edge's carriers at 300 K", "program": "The DFT code and BoltzTraP2 26.3.1", "known_error": "We have no test on bands as narrow as its holes', whose masses depend strongly on the functional, and whose real carriers often hop as small polarons, while in our tests the electrons' masses of 12 semiconductors were 8% off HSE06's."}, "notes": ["A carrier's mass is the harmonic mean over directions.", "The distance to the next band is the least at one k-point, among the states within 0.1 eV of the edge.", "Values are capped at 50 mₑ. A heavier mass is only rough, and the interpolation's noise can make it far too light.", "Coordinates of k are in the reciprocal axes of the conventional cell.", "The remaining notes are on the crystal's structure and ground state.", "The gap of a halide in r²SCAN is typically 25 to 35% too narrow, by our tests."], "structure": {"cell": {"a": 6.219, "c": 29.794}, "sites": [["Cs", "6c", 0, 0, 0.2158], ["Cs", "6c", 0, 0, 0.3695], ["Mg", "3a", 0, 0, 0], ["Mg", "6c", 0, 0, 0.091], ["Cd", "3b", 0, 0, 0.5], ["F", "18h", 0.1384, 0.8616, 0.9563], ["F", "18h", 0.158, 0.842, 0.125]], "relaxed_in": "r²SCAN", "starting_structure": "a guess, made by putting other elements into another crystal's structure, and relaxing or resizing it with learned potentials"}, "values": {"electron_mass_mₑ": 0.81, "electron_masses_by_direction_mₑ": {"in the ab plane": 0.69, "along c": 1.2}, "electron_density_of_states_mass_mₑ": 0.78, "effective_density_of_conduction_states_at_300_K_per_cm3": 1.7e+19, "conduction_bottom_at": "Γ", "distance_to_the_next_conduction_band_eV": 2.25, "hole_mass_mₑ": 18, "hole_masses_by_direction_mₑ": {"in the ab plane": 13, "along c": "over 50"}, "hole_density_of_states_mass_mₑ": 22, "effective_density_of_valence_states_at_300_K_per_cm3": 2.6e+21, "valence_top_at": "near k = (0.19, 0, 1.08)", "distance_to_the_next_valence_band_eV": 0.0}, "ground_state": {"method": "r²SCAN", "program": "dft", "energy_above_hull_meV_per_atom": 0, "magnetic_order": "none"}, "notes_on_the_results": {"notes": ["Holes, whose edge lies at a point near k = (0.19, 0, 1.08): 13.3 mₑ in the ab plane and 84 along c, with a harmonic mean of 18.5. Their density-of-states mass, with all bands and valleys, is 22.0 mₑ. At the edge's own wavevector, the next band lies 0.07 eV lower. Among the states within 0.1 eV of the edge, that vertical distance falls to zero."]}, "run_times": {"this_property": ["r²SCAN single point with band energies, 2 runs (20 atoms, 32 k-points): 12 s (bands at 1 k-point) and 18 s (bands at 28 k-points) on 4 vCPUs (Intel Xeon).", "r²SCAN single point with band energies, 4 runs (20 atoms, 32 k-points): from 7 s (bands at 44 k-points) to 44 s (bands at 320 k-points) on 16 vCPUs (Intel Xeon), summing to 95 s.", "BoltzTraP2, band interpolation and Boltzmann transport (20 atoms, 15 bands, 187 irreducible k-points): 7 s on 4 vCPUs (AMD EPYC).", "Together these used 28 vCPU-minutes."]}}